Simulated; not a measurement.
{"formula": "V2Se9", "space_group": "C2/c", "property": "a calculation that gave no result", "of": {"calculation": "a swap", "settings": {"elements": "electronegative"}}, "method": {"name": "a swap, for the crystal as relaxed in r²SCAN+rVV10", "program": "dft"}, "notes": ["The remaining notes are on the crystal's structure and ground state.", "Without a U, the gap in r²SCAN+rVV10 of a compound with moments on an open d shell can be several times too narrow.", "r²SCAN+rVV10 can choose the wrong magnetic order, or give one to a crystal that really has none."], "caution": "Some of these results are doubtful; see the notes after them.", "structure": {"cell": {"a": 10.705, "b": 12.461, "c": 8.146, "beta": 94.73}, "sites": [["V", "8f", 0.126, 0.2328, 0.4117], ["Se", "4e", 0, 0.0852, 0.25], ["Se", "8f", 0.0599, 0.1512, 0.9609], ["Se", "8f", 0.1011, 0.3109, 0.1093], ["Se", "8f", 0.1658, 0.341, 0.676], ["Se", "8f", 0.2396, 0.4139, 0.4441]], "relaxed_in": "r²SCAN+rVV10", "starting_structure": "a guess, made by putting other elements into another crystal's structure, and relaxing or resizing it with learned potentials"}, "ground_state": {"method": "r²SCAN+rVV10", "program": "dft", "energy_above_hull_meV_per_atom": 0, "magnetic_order": "antiferromagnetic"}, "notes_on_the_results": {"notes": ["Those differ slightly, which adds to the error of any difference between the runs, and can by itself fail a check.", "It was stopped before it finished.", "The remaining notes are on the crystal's structure and ground state.", "The crystal's relaxation began in space group P-1 with 22 atoms in the primitive cell, and ended within 0.03 Å of the higher symmetry of space group C2/c."]}, "run_times": {"this_calculation": ["The learned potential PET-OMat, relaxations of a supercell with an antisite pair, 2 runs (88 atoms): 3.2 min (14 defect positions) and 4.3 min (30 defect positions) on 16 vCPUs.", "r²SCAN+rVV10 relaxation in a fixed cell, 26 runs (88 atoms, 8 k-points, spin-polarised): from 4.7 min (8 steps) to 38 min (30 steps) on 16 vCPUs, summing to 7.0 h.", "r²SCAN+rVV10 relaxation in a fixed cell, with its SCF unconverged, 13 runs (88 atoms, 8 k-points, spin-polarised): from 1.8 h to 7.4 h (both of those: 2 steps) on 16 vCPUs, summing to 46 h.", "r²SCAN+rVV10 relaxation in a fixed cell, unfinished, 11 runs (88 atoms, 8 k-points, spin-polarised): 5.3 to 6.3 h each on 16 vCPUs, summing to 62 h.", "r²SCAN+rVV10 single point, 28 runs (spin-polarised): from 28 s (44 atoms, 16 k-points) to 8.8 min (88 atoms, 3×3×3 k-mesh) on 16 vCPUs, summing to 1.7 h.", "r²SCAN+rVV10 relaxation in a fixed cell, out of memory, 4 runs (88 atoms, 8 k-points, spin-polarised): 3 to 7 s each on 32 vCPUs, summing to 21 s.", "r²SCAN+rVV10 relaxation in a fixed cell, 2 runs (88 atoms, 8 k-points, spin-polarised): 4.9 h (18 steps) and 5.9 h (17 steps) on 16 vCPUs (Intel Xeon).", "Together these used 2034 vCPU-hours."]}}